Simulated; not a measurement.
{"film": "amorphous In–Ga–Zn oxide (In:Ga:Zn = 3:2:1)", "defect": "one added Cl", "series": "Added Cl atoms in amorphous In–Ga–Zn oxide (In:Ga:Zn = 3:2:1), from site to site", "method": "Plane-wave PAW DFT in our DFT code, at the one k-point (¼, ¼, ¼) and at the film's own fixed lattice. r²SCAN found the structures, with the middle of a smooth cutoff at 330 eV in the searches and then at 540 eV. HSE06, DD-PBE0 and HISS are single points at those structures, at 510 eV. DD-PBE0 has 1/ε∞ = 0.267 of exact exchange, by the film's calculated ε∞, and HISS is a double range-separated hybrid. An even number of electrons was relaxed without spin, and then tested for a lower magnetic state in r²SCAN, but not in the hybrids. \"HSE06, relaxed\" is no single point, but has each structure converged again in HSE06. At each charge DFT relaxed starting structures about the site. Where a first round of those gave a form of the wanted sort, with an even number of electrons, a learned potential proposed more. The lowest form of that sort was taken, which needn't be the lowest in the cell. Where hops were searched, it then settled, step by step, into any lower minimum that it reaches with its charge kept, either over less than 0.2 eV or, if that minimum is no hop away, by a way no higher than its lowest hop. The film wasn't annealed about it. Only the ion Cl⁻ was searched, between the film's atoms or in the place of an O that it pushes out. The first starts lay within about 3.5 Å of the chosen O, and were followed wherever they relaxed to. A hop moves the defect by over 1.5 Å, or changes which anions are bonded to each other. It keeps its charge all the way, and in r²SCAN has a barrier back of at least 0.15 eV. Ways on which the charge leaves for a band weren't aimed at, and don't count. A move of under 2.5 Å counts only if the ion both loses a metal and gains one. Changing places with an O was hardly searched. A hop may only cross the void that it's in, and leaving that can take several times as much, so the lowest doesn't show how mobile it is. A hop's barrier is r²SCAN's highest saddle over the start, with no zero-point energy or correction for images. Where it has several, those within 0.1 eV of that one were tested too, and some lower ones, as where its prefactor is large. Its rate adds the waiting time over any of them that lengthens the wait by a quarter or more in some method. An untested one may still be the slowest. A rate is along that one way, and counts no time in any minimum but the start. A hop's end may fall further. A single hop may be undone, so these aren't the activation energies of diffusion. Climbing-image nudged elastic bands (NEBs) ran towards the likeliest neighbouring minima. A saddle was sought at each hump, and any that converged was relaxed down both sides, until saddles, or NEBs with no hump, joined the two ends, or a few rounds had run. The lowest hops found are given, with each sort of end in turn. Rates are from harmonic transition-state theory with quantum modes and no thermal expansion, times Skodje and Truhlar's tunnelling factor for a parabolic barrier. A prefactor is one saddle's rate divided by exp(−barrier/kT), so it includes the zero-point energy, which the barrier leaves out. Every method's rate has r²SCAN's prefactor, in which any other mode within 15 cm⁻¹ of zero counts as 15. The modes are the whole cell's, at the lower cutoff. Structures and charges are r²SCAN's. A way that was still unjoined after a few rounds of NEBs was dropped, unless those put it under every joined hop, in which case more were run. In, Ga and Zn count as bonded to O, F or N within 2.65, 2.35 and 2.5 Å, and to Cl within 0.35 more. Two anions are bonded within 2.1 Å, or 2.3 with Cl. A metal's count of O leaves out an added O₂. Its bond to O is broken or made if it passes that length by 0.15 Å on both sides.", "film's_making": "The film is modelled by 8 cubic, periodic and stoichiometric cells of 174 atoms, with no surface and no hydrogen of their own. A learned potential cooled each from a melt, at 10 K/ps from 1,900 to 700 K, at no pressure. r²SCAN relaxed the cells to zero pressure, though a cube keeps a shear stress of about 1 GPa, and aged them: it put a vacancy (neutral, and +2) or a proton at each O, or a hydride beside each metal atom, relaxed, undid that and relaxed again, and kept any form that was over 0.04 eV lower with no O–O or metal–metal bond. A wider search can still find lower ones. A sputtered or ALD film isn't made so, and its structure may differ.", "known_errors": "At 14 sites of seven such defects in two compositions, r²SCAN's search was repeated with about twice the starts and paths. Two, of F and Cl in an O's place, found lower starts and hadn't ended. Of the others' 14 lowest barriers, eight stayed within 0.05 eV, and six fell, by 3 to 23%, so a lower hop is often missed. Converged again in cells four times as large, in r²SCAN at the lower cutoff, 13 barriers moved by 0.06 eV (root mean square; 4% of their mean), and one of them by about 20%. Another, which moves 26 atoms, didn't converge there. At the same structures, 94 r²SCAN barriers, none of them O₂'s, differed in VASP by 0.05 eV (root mean square; 4% of their mean), and the oxide ion's by 9%. Against the RPA at the same structures, 131 barriers of F, Cl, N₂ and the oxide ion differed by 8% in r²SCAN, 4% in HSE06, 5% in DD-PBE0 and 14% in HISS (root mean squares, over their mean of 1.3 eV). These defects' prefactors weren't tested, and nor was the harmonic approximation.", "lab_check": "We know of no measured barrier or rate that is surely this defect's, so these values are unchecked.", "cell": {"atoms": "In36 Ga24 Zn12 O102", "side_Å": 13.07, "film's_density_g/cm³": 6.15}, "site": "cell 1, site 157, an O that was chosen at random, apart from its cell's others", "charges": [{"charge": "−1", "start": {"it_is": "a chloride ion", "its_anions": [{"atom": "Cl", "its_metals_(and_how_many_O_each_has)": "Ga at 2.41 Å (4 O), Zn at 2.63 Å (4 O), In at 2.68 Å (4 O)", "Bader_charge_e": -0.66}]}, "search": "21 relaxations at neighbouring places, 32 NEBs and 30 saddles, some of which may be the same", "hops": [{"hop": "Cl moves to another place", "its_move_Å": 2.4, "its_metals": {"kept": "Zn", "lost": "InGa", "gained": "In"}, "saddles_on_the_way": 1, "film's_change": {"furthest_move": "O by 2.40 Å", "move_over_0.5_Å": "3 O, 1 Cl, 2 In and 1 Ga", "bonds_broken": "3 In–O", "bonds_made": "2 In–O and 1 Zn–O"}, "saddle": {"its_unstable_mode_moves_most": "O", "its_anions": [{"atom": "Cl", "its_metals_(and_how_many_O_each_has)": "In at 2.39 Å (3 O), Zn at 2.64 Å (4 O), In at 2.89 Å (6 O)", "Bader_charge_e": -0.63}], "moving_O's_metals": "Ga at 1.88 Å (4 O), Zn at 1.92 Å (4 O), In at 2.34 Å (6 O), Zn at 2.45 Å (6 O)", "atoms_within_3.5_Å_of_the_moving_O_xyz": "O 0.00 0.00 0.00; Ga -0.14 -0.88 1.65; Zn 0.98 1.47 -0.74; In -0.45 -0.54 -2.23; Zn 2.01 -1.31 -0.47; O 1.64 -0.05 -1.94; O -1.79 -1.63 1.20; O 0.00 -2.40 -1.26; O 1.59 -1.72 1.46; Cl -1.09 1.71 1.90; O -1.23 1.49 -2.47; O 0.21 3.22 -0.43; In -2.86 1.73 0.30", "imaginary_wavenumber_cm⁻¹": 62}, "end": {"it_is": "a chloride ion", "its_anions": [{"atom": "Cl", "its_metals_(and_how_many_O_each_has)": "In at 2.35 Å (3 O), Zn at 2.70 Å (4 O)", "Bader_charge_e": -0.63}]}, "end_over_the_start_eV": {"r²SCAN": 1.19, "HSE06": 1.19, "DD-PBE0": 1.18, "HISS": 1.16}, "barrier_eV": {"r²SCAN": 2.04, "HSE06": 2.19, "DD-PBE0": 2.21, "HISS": 2.41, "HSE06, relaxed": 2.18}, "barrier's_range_across_methods": {"eV": 0.36, "percent_of_their_mean": 16}, "zero-point_change_eV": -0.05, "rates": {"100 °C": {"prefactor_THz": 25.0, "log10_of_the_rate_per_second": {"r²SCAN": -14.2, "HSE06": -16.2, "DD-PBE0": -16.5, "HISS": -19.1, "HSE06, relaxed": -16.1}, "range_in_decades": 4.9}, "250 °C": {"prefactor_THz": 21.0, "log10_of_the_rate_per_second": {"r²SCAN": -6.4, "HSE06": -7.8, "DD-PBE0": -8.0, "HISS": -9.9, "HSE06, relaxed": -7.7}, "range_in_decades": 3.5}, "400 °C": {"prefactor_THz": 19.0, "log10_of_the_rate_per_second": {"r²SCAN": -2.0, "HSE06": -3.1, "DD-PBE0": -3.3, "HISS": -4.7, "HSE06, relaxed": -3.1}, "range_in_decades": 2.7}}, "notes": ["At the end, relaxing in HSE06 led to another structure, with a move of 0.5 Å, so that has no value."]}, {"hop": "Cl moves to another place", "its_move_Å": 4.27, "its_metals": {"kept": "none", "lost": "InGaZn", "gained": "InGaZn"}, "saddles_on_the_way": 1, "film's_change": {"furthest_move": "Cl by 4.27 Å", "move_over_0.5_Å": "1 Cl, 6 O and 3 In", "bonds_broken": "3 In–O", "bonds_made": "1 In–O, 1 Ga–O and 1 Zn–O"}, "saddle": {"its_unstable_mode_moves_most": "Cl", "its_anions": [{"atom": "Cl", "its_metals_(and_how_many_O_each_has)": "In at 2.37 Å (4 O), Zn at 2.41 Å (4 O)", "Bader_charge_e": -0.64}], "atoms_within_3.5_Å_of_the_moving_Cl_xyz": "Cl 0.00 0.00 0.00; In -1.48 -1.56 -1.00; Zn 0.01 1.68 1.73; O 1.73 1.87 0.78; O 0.77 -2.12 -1.58; O -0.81 0.28 2.79; O 1.69 1.08 -2.36; Zn 2.08 -0.80 -2.16; O -3.10 -0.75 0.05; O -1.62 0.93 -2.70; Ga 0.98 -3.16 -0.03; Ga 2.80 1.65 -0.66; Ga 0.06 1.62 -3.00", "imaginary_wavenumber_cm⁻¹": 58}, "end": {"it_is": "a chloride ion", "its_anions": [{"atom": "Cl", "its_metals_(and_how_many_O_each_has)": "Zn at 2.39 Å (4 O), Ga at 2.49 Å (4 O), In at 2.60 Å (5 O)", "Bader_charge_e": -0.66}]}, "end_over_the_start_eV": {"r²SCAN": 1.22, "HSE06": 1.22, "DD-PBE0": 1.23, "HISS": 1.28, "HSE06, relaxed": 1.2}, "barrier_eV": {"r²SCAN": 2.29, "HSE06": 2.53, "DD-PBE0": 2.56, "HISS": 2.87, "HSE06, relaxed": 2.51}, "barrier's_range_across_methods": {"eV": 0.57, "percent_of_their_mean": 23}, "zero-point_change_eV": -0.06, "rates": {"100 °C": {"prefactor_THz": 45.0, "log10_of_the_rate_per_second": {"r²SCAN": -17.3, "HSE06": -20.5, "DD-PBE0": -20.9, "HISS": -25.1, "HSE06, relaxed": -20.2}, "range_in_decades": 7.8}, "250 °C": {"prefactor_THz": 34.0, "log10_of_the_rate_per_second": {"r²SCAN": -8.6, "HSE06": -10.8, "DD-PBE0": -11.1, "HISS": -14.1, "HSE06, relaxed": -10.6}, "range_in_decades": 5.5}, "400 °C": {"prefactor_THz": 30.0, "log10_of_the_rate_per_second": {"r²SCAN": -3.7, "HSE06": -5.4, "DD-PBE0": -5.7, "HISS": -8.0, "HSE06, relaxed": -5.3}, "range_in_decades": 4.3}}}], "barriers_of_the_other_hops_that_were_found,_in_r²SCAN_at_the_lower_cutoff_eV": [2.65]}], "note_on_the_runs": "A run of rough relaxations has up to four, with the time of all and the steps of the longest.", "run_times": ["rough r²SCAN relaxations of a search, in our DFT code, 6 runs (175 atoms): 135 to 1,507 s each on 4 vCPUs (AMD EPYC, Intel Xeon).", "rough r²SCAN bands, with their saddles and descents, in our DFT code, 32 runs (175 atoms): 218 to 3,878 s each on 4 vCPUs (AMD EPYC, AMD EPYC 9755, Intel Xeon).", "r²SCAN saddle search and single point, in our DFT code, 2 runs (175 atoms): 266 to 347 s each on 8 vCPUs (AMD EPYC, AMD EPYC 9755).", "single points in HSE06, DD-PBE0, HISS, with the search for lower states, in our DFT code, 4 runs (175 atoms): 41 to 61 s each on one H100.", "HSE06 saddle search and single point, in our DFT code, 2 runs (175 atoms): 44 to 47 s each on one H100.", "r²SCAN relaxation and single point, in our DFT code, 2 runs (175 atoms): 505 to 544 s each on 8 vCPUs (Intel Xeon).", "HSE06 relaxation and single point, in our DFT code, 2 runs (175 atoms): 24 to 26 s each on one H100.", "the whole cell's rough r²SCAN force constants, by finite differences, in our DFT code, 3 runs (175 atoms): 191 to 216 s each on one H100."]}